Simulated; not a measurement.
{"formula": "Ag9BS6", "space_group": "P1", "property": "orbital make-up of the electronic states", "method": {"name": "r²SCAN, with Löwdin's projections of the states", "program": "our DFT code", "known_error": "In our tests on 61 crystals, our DFT code and VASP agreed within 0.05 eV on a centre and 1 point on a share nine times in ten, but another choice of orbitals often changes a share by 10 to 60% of itself, and typically moves a centre by 0.1 eV, or by 0.3 for an early metal's d and 0.7 for a metal's p."}, "notes": ["Our DFT code projects the states on free atoms' orbitals, made orthogonal by Löwdin's method, and our own script averages over energy, so counts and shares are approximate.", "A shell's centre is the mean energy of the middle 80% of its filled states, over all its element's atoms, and its marks are the means around their 10% and 90% points. Its count includes its share of the bonds, so a formally empty shell has one too.", "Energies are from the valence-band top, and states are counted down to −12 eV, or −17 for B 2p and S 3p. A shell may have gaps between its marks, so its centre is a mean and needn't be a level. Weight in a distant band can pull a mark far out, and the centre too.", "The shares of the highest filled and the lowest empty state are means over any states that are degenerate with them. Those within 0.3 eV can differ, since a flatter band nearby can outweigh that state.", "The remaining notes are on the crystal's structure and ground state.", "r²SCAN puts Cu's and Ag's filled d levels too high, so such a compound's gap is typically 0.6 to 1.1 eV too narrow, and can close."], "caution": "Some of these results are doubtful; see the notes after them.", "structure": {"cell": {"a": 7.466, "b": 7.469, "c": 7.486, "alpha": 90.58, "beta": 119.22, "gamma": 119.44}, "sites": [["Ag", "1a", 0, 0, 0], ["Ag", "1a", 0.0145, 0.2612, 0.3816], ["Ag", "1a", 0.3261, 0.1055, 0.4981], ["Ag", "1a", 0.339, 0.3267, 0.8968], ["Ag", "1a", 0.4026, 0.7879, 0.3891], ["Ag", "1a", 0.5687, 0.5844, 0.6983], ["Ag", "1a", 0.7537, 0.389, 0.4617], ["Ag", "1a", 0.8292, 0.8147, 0.4182], ["Ag", "1a", 0.8626, 0.3636, 0.8887], ["B", "1a", 0.3856, 0.8637, 0.9057], ["S", "1a", 0.1652, 0.7628, 1.0017], ["S", "1a", 0.186, 0.7625, 0.5896], ["S", "1a", 0.3651, 0.3875, 0.3179], ["S", "1a", 0.5949, 0.7522, 1.0084], ["S", "1a", 0.6025, 0.1794, 0.0273], ["S", "1a", 0.8698, 0.1226, 0.6392]], "relaxed_in": "r²SCAN", "starting_structure": "a guess, made by putting other elements into another crystal's structure, and relaxing or resizing it with learned potentials"}, "values": {"filled_shells": {"Ag 4d": {"electrons_per_atom": 9.8, "centre_eV": -3.66, "lower_mark_eV": -5.1, "upper_mark_eV": -2.1}, "B 2p": {"electrons_per_atom": 2.3, "centre_eV": null, "lower_mark_eV": null, "upper_mark_eV": -2.4}, "S 3p": {"electrons_per_atom": 4.8, "centre_eV": -3.22, "lower_mark_eV": -6.0, "upper_mark_eV": -0.5}}, "shares_within_0.3_eV_of_the_valence_band_top_percent": {"S 3p": 63, "Ag 4d": 32, "the rest": 5}, "shares_within_0.3_eV_of_the_conduction_band_bottom_percent": {"S 3p": 24, "Ag 4d": 13, "the rest": 63}, "shares_of_the_highest_filled_state_percent": {"S 3p": 66, "Ag 4d": 31, "the rest": 3}, "shares_of_the_lowest_empty_state_percent": {"S 3p": 16, "Ag 4d": 14, "the rest": 70}}, "ground_state": {"method": "r²SCAN", "program": "our DFT code", "energy_above_hull_meV_per_atom": 0, "magnetic_order": "none"}, "notes_on_the_results": {"notes": ["Part of B 2p lies far down, among the s bands, which pull its lower mark down to −13.1 eV, and can pull its centre too, which comes out at −7.15 eV, so neither is given as a value.", "The rest of the states lies in shells that aren't named, such as most elements' outer s, or in no orbital, as between the atoms. At the conduction-band bottom it is so large that the named shells are a poor description. Most metals' empty p shells aren't projected on, so their neighbours' counts and shares take in part of that weight."]}, "run_times": {"this_property": ["Our DFT code, r²SCAN single point with density of states (16 atoms, 150 k-points, 891-point k-mesh for the density of states): 3.1 min on 16 vCPUs (AMD EPYC)."]}}